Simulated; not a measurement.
{"formula": "SrAl4Sb2O12", "space_group": "I4/m", "property": "band gap", "method": {"name": "HSE06, without phonons or spin–orbit coupling, but for the values that name the coupling", "program": "dft", "known_error": "In our tests on crystals other than halides to which it gave 4 to 6 eV, HSE06 missed 14 measured band gaps by 0.4 eV on average, nearly always too narrow, and 28 edges of absorption by as much, either way."}, "notes": ["The change that spin–orbit coupling makes to the gap is from HSE06 made self-consistent with it."], "values": {"band_gap_eV": 5.3, "gap_type": "direct", "valence_top_at": "Γ", "conduction_bottom_at": "Γ", "least_direct_gap_eV": 5.3, "band_gap_with_spin_orbit_eV": 5.3, "least_direct_gap_with_spin_orbit_eV": 5.3}, "structure": {"cell": {"a": 9.792, "c": 8.779}, "sites": [["Sr", "4e", 0, 0, 0.224], ["Al", "16i", 0.1489, 0.3334, 0.1658], ["Sb", "8h", 0.1648, 0.6488, 0], ["O", "8h", 0.1489, 0.1981, 0], ["O", "8h", 0.1584, 0.4513, 0], ["O", "16i", 0.0395, 0.6679, 0.174], ["O", "16i", 0.1543, 0.1986, 0.3304]], "relaxed_in": "r²SCAN", "starting_structure": "a guess, made by putting other elements into another crystal's structure, and relaxing or resizing it with learned potentials"}, "ground_state": {"method": "r²SCAN", "program": "dft", "energy_above_hull_meV_per_atom": 1, "band_gap_eV": 4.23, "band_gap_with_spin_orbit_eV": 4.23, "magnetic_order": "none"}, "run_times": {"this_property": ["HSE06 single point with band energies (38 atoms, 3×3×3 k-mesh, bands at 4 k-points): 41 s on 16 vCPUs (AMD EPYC).", "HSE06 single point (38 atoms, 2×2×2 k-mesh): 10 s on 16 vCPUs (AMD EPYC).", "HSE06+SOC single point (38 atoms, 2×2×2 k-mesh): 57 s on 16 vCPUs (AMD EPYC).", "Together these used 29 vCPU-minutes."]}}